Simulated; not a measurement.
{"material": "P2₁/c HfO₂(10-1) on Pna2₁ BeSiN₂(010)", "family": "junctions of semiconductors and insulators", "design": {"substrate": "BeSiN2", "film": "HfO2", "fit": 1}, "method": "One abrupt interface between two stoichiometric slabs in vacuum, at 0 K, with the film strained to the substrate. Indices are on the axes of each space group's standard setting. Each crystal was relaxed beforehand in r²SCAN+rVV10 in VASP. The learned potential PET-MAD ranked its faces and endings, and with D3 chose the arrangement, and but for magnetic metals and some other magnets set the film's thinning and inner displacements and each slab's far face, which DFT holds as they are. r²SCAN+rVV10 in our DFT code (PAW, 480 eV, dipole correction) relaxed up to 6 Å on each side of the interface, and the same atoms of each slab alone, for up to three pairs of endings. The values are those of the pair with the highest work of separation less the cost of its two cuts, which is the potential's less what the bare slabs gain in DFT. Band edges are those of the unstrained bulk crystals in HSE06, plus any spin–orbit shift from r²SCAN in VASP, lined up by the atoms' potentials in each slab's middle, and followed to the interface along any field there.", "check_against_measurements": {"summary": "The valence offsets were compared with published measurements on 103 pairs, whatever face was measured, and the conduction offsets on 40, many of them derived from measured gaps. They were 0.91 and 0.93 eV off (root mean square). Half of the valence offsets were within 0.38 eV, but 19 missed by over 1 eV, and the worst by 3.9 eV. Sorted afterwards, those with a face that is said to be made neutral by a partly filled plane, or with a warning of a field, did no better than predicting no change, and those with a gap of over 6 eV were about 1.2 eV off. The work and the dipole are unchecked. About a fifth of the library was added after this comparison: most of its magnets, ordered alloys and semimetals, every crystal of over 24 atoms, and those with Pr, Nd or a noble gas.", "properties": {"valence offset": {"bar": "missed, with a mean error in a change of 0.92 eV, against a bar of 0.35 and 1.76 for predicting no change", "least_change_taken_as_resolved": "0.95 eV"}, "conduction offset": {"bar": "missed, with a mean error in a change of 0.70 eV, against a bar of 0.35 and 1.42 for predicting no change", "least_change_taken_as_resolved": "0.95 eV"}}}, "warnings": ["Nothing tests how far the two crystals would react in time, or whether this interface could be grown. Other faces, endings or oxygen contents can give very different values."], "caution": "Some of these results are doubtful; see the notes after them.", "substrate": {"formula": "BeSiN2", "space_group": "Pna2_1", "lattice_lengths_A": [4.969, 5.739, 4.672], "face": "(010)", "cells_in_the_ending": 1, "outer_planes_before_relaxing": "BeSiN₂, BeSiN₂ at 1.5 Å, BeSiN₂ at 2.9 Å", "on_the_relaxed_bare_face": "each element's outermost atom lies at a depth of 0.0 Å for N, 0.2 Å for Be and 0.2 Å for Si", "hse06_gap_eV": 6.5, "r2scan_rvv10_gap_without_spin_orbit_coupling_eV": 5.76, "spin_orbit_coupling_included": false, "bare_ionisation_energy_eV": 7.73, "bare_electron_affinity_eV": 1.23}, "film": {"formula": "HfO2", "space_group": "P2_1/c", "lattice_lengths_A": [5.093, 5.17, 5.267], "face": "(10-1)", "cells_in_the_ending": 1, "outer_planes_before_relaxing": "O, HfO at 0.7 Å, HfO at 1.1 Å, O₂ at 1.9 Å (the cut goes through a plane of O₂, and leaves it partly filled, with O)", "on_the_relaxed_bare_face": "each element's outermost atom lies at a depth of 0.0 Å for O and 0.9 Å for Hf", "note": "The lattice lengths are the unstrained crystal's, and the bare levels the strained film's.", "hse06_gap_eV": 5.67, "r2scan_rvv10_gap_without_spin_orbit_coupling_eV": 4.57, "spin_orbit_coupling_included": true, "bare_ionisation_energy_eV": 7.35, "bare_electron_affinity_eV": 1.68}, "fit": "2 cells of HfO₂(10-1) on 3 of BeSiN₂(010), with [010] along [100], in 69.7 Å² and 264 atoms; the film is strained by +4.6% and −3.9% in the plane and +0.3% along its normal", "values": {"valence_offset_eV": -1.1, "conduction_offset_eV": -1.94, "work_of_separation_J_per_m2": 2.34, "shortest_distance_across_A": 1.58, "interface_dipole_eV": -1.49, "alignment": "staggered (type II), with the lower conduction edge in HfO₂ and the higher valence edge in BeSiN₂"}, "standard_errors": {}, "definitions": {"valence_offset_eV": "The film's valence edge less the substrate's.", "conduction_offset_eV": "The film's conduction edge less the substrate's.", "work_of_separation_J_per_m2": "The energy to part the interface into two relaxed slabs, with the film still strained.", "shortest_distance_across_A": "The shortest distance between an atom of the substrate and one of the film.", "interface_dipole_eV": "How far joining raises the film's levels against the substrate's, from where a common vacuum level puts them."}, "search": ["the learned potential PET-MAD, with D3's dispersion, relaxed 64 placings of 2 pairs of endings, and has a work of separation of 2.36 J/m² for this one", "BeSiN₂ ends, before relaxing and in one cell of its face, in BeSiN₂, BeSiN₂ at 1.5 Å, BeSiN₂ at 2.9 Å", "HfO₂ ends, before relaxing and in one cell of its face, in O, HfO at 0.7 Å, HfO at 1.1 Å, O₂ at 1.9 Å (the cut goes through a plane of O₂, and leaves it partly filled, with O)"], "other_endings": ["in the same DFT with BeSiN₂ ending in another arrangement of the same planes, which ranks 0.43 J/m² behind: valence offset −0.62 eV, conduction offset −1.46 eV, dipole −0.92 eV and work of separation 1.96 J/m², with a bare ionisation energy of 7.65 eV for BeSiN₂ and O–Be nearest across (its joined cell's furthest atom, of O, moved 1.05 Å)"], "bonding": "shortest distance across 1.58 Å (O–Si, the film's atom first); contacts within 1.17 times their covalent radii and 0.7 Å of both atoms' shortest: O–Si 4.3 per nm² at 1.58–1.72 Å, O–Be 1.4 per nm² at 1.76 Å, Hf–N 5.7 per nm² at 2.22–2.59 Å, Hf–Be 2.9 per nm² at 2.89–2.96 Å", "structure": {"cell_A": [[0.0, 4.969, 0.0], [-14.017, 0.0, 0.0], [0.0, 0.0, 50.4]], "symbols": "N Be Si N N Si Be N N Be Si N N Si Be N N Be Si N N Si Be N N Be Si N N Si Be N N Be Si N N Si Be N N Be Si N N Si Be N N Be Si N N Si Be N N Be Si N N Si Be N N Be Si N N Si Be N N Be Si N N Si Be N N Be Si N N Si Be N N Be Si N N Si Be N N Be Si N N Si Be N N Be Si N N Si Be N N Be Si N N Si Be N N Be Si N N Si Be N N Be Si N N Si Be N N Be Si N N Si Be N O Hf O O Hf O O Hf O O Hf O O Hf O O Hf O O Hf O O Hf O O Hf O O Hf O O Hf O O Hf O O Hf O O Hf O O Hf O O Hf O O Hf O O Hf O O Hf O O Hf O O Hf O O Hf O O Hf O O Hf O O Hf O O Hf O O Hf O O Hf O O Hf O O Hf O O Hf O O Hf O O Hf O O Hf O O Hf O O Hf O O Hf O O Hf O O Hf O O Hf O", "substrate_atoms": 144, "positions_from_the_learned_potential_A": [[-6.36, 2.1, 6.96], [-9.47, 1.94, 7.17], [-7.09, 0.67, 7.21], [-8.73, 0.46, 7.02], [-6.41, 4.57, 8.35], [-9.33, 4.54, 8.36], [-6.99, 2.93, 8.31], [-8.77, 2.9, 8.4], [-8.78, 0.41, 9.81], [-7.01, 0.41, 9.87], [-9.34, 2.06, 9.84], [-6.41, 2.09, 9.85], [-8.75, 2.88, 11.24], [-7.01, 2.91, 11.26], [-9.34, 4.56, 11.26], [-6.44, 4.55, 11.28], [-6.44, 2.06, 12.67], [-9.34, 2.07, 12.69], [-7.01, 0.42, 12.69], [-8.75, 0.39, 12.71], [-6.42, 4.58, 14.11], [-9.34, 4.55, 14.13], [-7.01, 2.89, 14.13], [-8.78, 2.91, 14.14], [-8.78, 0.42, 15.54], [-7.01, 0.41, 15.56], [-9.34, 2.06, 15.56], [-6.42, 2.09, 15.58], [-8.75, 2.88, 16.98], [-7.01, 2.91, 17.0], [-9.34, 4.56, 17.0], [-6.44, 4.55, 17.01], [-6.45, 2.07, 18.42], [-9.35, 2.07, 18.42], [-7.0, 0.43, 18.43], [-8.75, 0.39, 18.46], [-6.42, 4.6, 19.86], [-9.35, 4.52, 19.84], [-7.01, 2.92, 19.88], [-8.77, 2.89, 19.88], [-8.78, 0.38, 21.33], [-6.96, 0.47, 21.4], [-9.34, 2.03, 21.27], [-6.44, 2.15, 21.4], [-8.74, 2.87, 22.71], [-6.98, 3.09, 22.79], [-9.6, 4.3, 22.42], [-6.28, 4.67, 22.85], [-1.68, 2.1, 6.96], [-4.79, 1.94, 7.17], [-2.42, 0.67, 7.21], [-4.05, 0.46, 7.02], [-1.74, 4.57, 8.35], [-4.66, 4.54, 8.36], [-2.32, 2.93, 8.31], [-4.1, 2.9, 8.4], [-4.11, 0.41, 9.81], [-2.34, 0.41, 9.87], [-4.67, 2.06, 9.84], [-1.74, 2.09, 9.85], [-4.08, 2.88, 11.24], [-2.33, 2.91, 11.26], [-4.67, 4.56, 11.26], [-1.77, 4.55, 11.28], [-1.77, 2.06, 12.67], [-4.67, 2.07, 12.69], [-2.33, 0.42, 12.69], [-4.08, 0.39, 12.71], [-1.75, 4.58, 14.11], [-4.67, 4.55, 14.13], [-2.33, 2.89, 14.13], [-4.11, 2.91, 14.14], [-4.11, 0.42, 15.54], [-2.33, 0.41, 15.56], [-4.67, 2.06, 15.56], [-1.75, 2.09, 15.58], [-4.08, 2.88, 16.98], [-2.33, 2.91, 17.0], [-4.67, 4.56, 17.0], [-1.77, 4.55, 17.01], [-1.77, 2.06, 18.39], [-4.67, 2.08, 18.4], [-2.32, 0.43, 18.43], [-4.08, 0.4, 18.4], [-1.75, 4.58, 19.83], [-4.66, 4.55, 19.8], [-2.32, 2.9, 19.82], [-4.14, 2.91, 19.81], [-4.11, 0.46, 21.21], [-2.3, 0.46, 21.34], [-4.69, 2.08, 21.24], [-1.76, 2.12, 21.24], [-4.13, 2.97, 22.54], [-2.43, 3.04, 22.58], [-4.75, 4.42, 22.34], [-1.79, 4.61, 22.75], [-11.03, 2.1, 6.96], [-0.12, 1.94, 7.17], [-11.76, 0.67, 7.21], [-13.4, 0.46, 7.02], [-11.08, 4.57, 8.35], [-14.01, 4.54, 8.36], [-11.67, 2.93, 8.31], [-13.45, 2.9, 8.4], [-13.46, 0.41, 9.81], [-11.68, 0.41, 9.87], [-14.01, 2.06, 9.84], [-11.09, 2.09, 9.85], [-13.42, 2.88, 11.24], [-11.68, 2.91, 11.26], [-14.02, 4.56, 11.26], [-11.12, 4.55, 11.28], [-11.12, 2.06, 12.67], [-14.02, 2.07, 12.69], [-11.68, 0.42, 12.69], [-13.43, 0.39, 12.71], [-11.09, 4.58, 14.11], [-14.01, 4.55, 14.13], [-11.68, 2.89, 14.13], [-13.45, 2.91, 14.14], [-13.45, 0.42, 15.54], [-11.68, 0.41, 15.56], [-14.01, 2.06, 15.56], [-11.09, 2.09, 15.58], [-13.43, 2.88, 16.98], [-11.68, 2.91, 17.0], [-14.02, 4.56, 17.0], [-11.12, 4.55, 17.01], [-11.11, 2.05, 18.4], [-14.01, 2.07, 18.42], [-11.69, 0.42, 18.43], [-13.43, 0.38, 18.44], [-11.08, 4.57, 19.85], [-14.01, 4.51, 19.87], [-11.69, 2.88, 19.86], [-13.45, 2.87, 19.83], [-13.45, 0.38, 21.27], [-11.72, 0.41, 21.37], [-0.01, 2.01, 21.26], [-11.06, 2.09, 21.3], [-13.37, 2.81, 22.59], [-11.71, 2.95, 22.69], [-0.14, 4.23, 22.84], [-11.15, 4.57, 22.81], [-8.03, 4.03, 43.44], [-2.81, 3.55, 42.57], [-4.99, 4.66, 42.56], [-4.48, 2.27, 42.42], [-6.52, 3.38, 42.25], [-8.48, 2.26, 41.84], [-2.73, 4.87, 41.19], [-4.71, 0.84, 40.91], [-6.89, 4.64, 40.68], [-6.31, 2.15, 40.45], [-8.36, 1.14, 40.21], [-3.28, 1.95, 39.81], [-4.64, 4.43, 39.33], [-6.53, 3.63, 38.8], [-8.66, 4.67, 38.6], [-8.09, 2.23, 38.44], [-3.25, 3.3, 38.31], [-5.17, 2.53, 37.74], [-6.44, 0.05, 37.35], [-8.39, 0.79, 36.81], [-3.49, 4.72, 36.63], [-2.94, 2.19, 36.47], [-5.05, 1.15, 36.3], [-6.99, 1.89, 35.76], [-8.26, 4.38, 35.36], [-3.21, 3.63, 34.83], [-5.32, 4.68, 34.65], [-4.75, 2.23, 34.49], [-6.87, 3.28, 34.31], [-8.82, 2.53, 33.78], [-3.08, 0.05, 33.39], [-5.03, 0.79, 32.85], [-7.14, 4.72, 32.67], [-6.58, 2.19, 32.51], [-8.69, 1.15, 32.33], [-3.63, 1.89, 31.79], [-4.9, 4.38, 31.4], [-6.85, 3.63, 30.87], [-8.96, 4.68, 30.69], [-8.4, 2.23, 30.53], [-3.5, 3.28, 30.35], [-5.45, 2.53, 29.82], [-6.72, 0.05, 29.43], [-8.67, 0.81, 28.93], [-3.71, 4.69, 28.6], [-3.29, 2.17, 28.59], [-5.32, 1.14, 28.37], [-7.27, 1.91, 27.84], [-8.58, 4.32, 27.55], [-3.51, 3.56, 26.8], [-5.67, 4.64, 26.75], [-5.11, 2.16, 26.41], [-7.22, 3.34, 26.44], [-2.13, 2.3, 26.26], [-3.72, 4.84, 25.12], [-5.65, 0.68, 24.91], [-7.6, 0.06, 25.13], [-6.78, 2.39, 24.34], [-9.09, 1.35, 24.44], [-2.14, 2.19, 23.88], [-1.02, 4.03, 43.44], [-9.82, 3.55, 42.57], [-12.0, 4.66, 42.56], [-11.49, 2.27, 42.42], [-13.53, 3.38, 42.25], [-1.47, 2.26, 41.84], [-9.74, 4.87, 41.19], [-11.72, 0.84, 40.91], [-13.9, 4.64, 40.68], [-13.32, 2.15, 40.45], [-1.35, 1.14, 40.21], [-10.29, 1.95, 39.81], [-11.65, 4.43, 39.33], [-13.54, 3.63, 38.8], [-1.65, 4.67, 38.6], [-1.08, 2.23, 38.44], [-10.25, 3.3, 38.31], [-12.18, 2.53, 37.74], [-13.45, 0.05, 37.35], [-1.38, 0.79, 36.81], [-10.5, 4.72, 36.63], [-9.95, 2.19, 36.47], [-12.05, 1.15, 36.3], [-14.0, 1.89, 35.76], [-1.26, 4.38, 35.36], [-10.21, 3.63, 34.83], [-12.33, 4.68, 34.65], [-11.76, 2.23, 34.49], [-13.88, 3.28, 34.31], [-1.81, 2.53, 33.78], [-10.09, 0.05, 33.39], [-12.03, 0.79, 32.85], [-0.13, 4.72, 32.67], [-13.59, 2.19, 32.51], [-1.68, 1.15, 32.33], [-10.64, 1.89, 31.79], [-11.91, 4.38, 31.4], [-13.86, 3.63, 30.87], [-1.95, 4.68, 30.69], [-1.39, 2.23, 30.53], [-10.51, 3.28, 30.35], [-12.46, 2.53, 29.82], [-13.73, 0.05, 29.43], [-1.66, 0.82, 28.82], [-10.79, 4.74, 28.75], [-10.21, 2.2, 28.55], [-12.32, 1.15, 28.4], [-0.23, 2.05, 28.04], [-1.58, 4.68, 26.95], [-10.56, 3.66, 26.97], [-12.55, 4.62, 26.78], [-11.98, 2.17, 26.61], [-0.12, 3.17, 26.4], [-9.09, 2.59, 25.87], [-10.33, 0.08, 25.48], [-12.27, 0.65, 24.9], [-13.9, 4.38, 24.53], [-13.96, 1.71, 25.13], [-1.71, 0.61, 24.77], [-11.1, 2.12, 24.02]], "relaxed_positions_A": [[-6.36, 2.1, 6.96], [-9.47, 1.94, 7.17], [-7.09, 0.67, 7.21], [-8.73, 0.46, 7.02], [-6.41, 4.57, 8.35], [-9.33, 4.54, 8.36], [-6.99, 2.93, 8.31], [-8.77, 2.9, 8.4], [-8.78, 0.41, 9.81], [-7.01, 0.41, 9.87], [-9.34, 2.06, 9.84], [-6.41, 2.09, 9.85], [-8.75, 2.88, 11.24], [-7.01, 2.91, 11.26], [-9.34, 4.56, 11.26], [-6.44, 4.55, 11.28], [-6.44, 2.06, 12.67], [-9.34, 2.07, 12.69], [-7.01, 0.42, 12.69], [-8.75, 0.39, 12.71], [-6.42, 4.58, 14.11], [-9.34, 4.55, 14.13], [-7.01, 2.89, 14.13], [-8.78, 2.91, 14.14], [-8.78, 0.42, 15.54], [-7.01, 0.41, 15.56], [-9.34, 2.06, 15.56], [-6.42, 2.09, 15.58], [-8.75, 2.88, 16.98], [-7.01, 2.91, 17.0], [-9.34, 4.56, 17.0], [-6.44, 4.55, 17.01], [-6.45, 2.07, 18.43], [-9.35, 2.07, 18.42], [-7.0, 0.43, 18.44], [-8.75, 0.39, 18.47], [-6.42, 4.61, 19.88], [-9.35, 4.53, 19.85], [-7.01, 2.92, 19.9], [-8.76, 2.89, 19.89], [-8.78, 0.37, 21.36], [-6.96, 0.47, 21.41], [-9.34, 2.03, 21.29], [-6.45, 2.14, 21.42], [-8.74, 2.87, 22.73], [-6.97, 3.09, 22.82], [-9.59, 4.31, 22.45], [-6.28, 4.67, 22.87], [-1.68, 2.1, 6.96], [-4.79, 1.94, 7.17], [-2.42, 0.67, 7.21], [-4.05, 0.46, 7.02], [-1.74, 4.57, 8.35], [-4.66, 4.54, 8.36], [-2.32, 2.93, 8.31], [-4.1, 2.9, 8.4], [-4.11, 0.41, 9.81], [-2.34, 0.41, 9.87], [-4.67, 2.06, 9.84], [-1.74, 2.09, 9.85], [-4.08, 2.88, 11.24], [-2.33, 2.91, 11.26], [-4.67, 4.56, 11.26], [-1.77, 4.55, 11.28], [-1.77, 2.06, 12.67], [-4.67, 2.07, 12.69], [-2.33, 0.42, 12.69], [-4.08, 0.39, 12.71], [-1.75, 4.58, 14.11], [-4.67, 4.55, 14.13], [-2.33, 2.89, 14.13], [-4.11, 2.91, 14.14], [-4.11, 0.42, 15.54], [-2.33, 0.41, 15.56], [-4.67, 2.06, 15.56], [-1.75, 2.09, 15.58], [-4.08, 2.88, 16.98], [-2.33, 2.91, 17.0], [-4.67, 4.56, 17.0], [-1.77, 4.55, 17.01], [-1.77, 2.06, 18.4], [-4.67, 2.08, 18.41], [-2.32, 0.42, 18.43], [-4.08, 0.4, 18.42], [-1.75, 4.58, 19.84], [-4.66, 4.55, 19.82], [-2.33, 2.9, 19.84], [-4.14, 2.91, 19.82], [-4.11, 0.45, 21.23], [-2.31, 0.46, 21.34], [-4.69, 2.08, 21.26], [-1.76, 2.12, 21.26], [-4.14, 2.97, 22.58], [-2.42, 3.04, 22.6], [-4.74, 4.43, 22.4], [-1.79, 4.61, 22.76], [-11.03, 2.1, 6.96], [-0.12, 1.94, 7.17], [-11.76, 0.67, 7.21], [-13.4, 0.46, 7.02], [-11.08, 4.57, 8.35], [-14.01, 4.54, 8.36], [-11.67, 2.93, 8.31], [-13.45, 2.9, 8.4], [-13.46, 0.41, 9.81], [-11.68, 0.41, 9.87], [-14.01, 2.06, 9.84], [-11.09, 2.09, 9.85], [-13.42, 2.88, 11.24], [-11.68, 2.91, 11.26], [-14.02, 4.56, 11.26], [-11.12, 4.55, 11.28], [-11.12, 2.06, 12.67], [-14.02, 2.07, 12.69], [-11.68, 0.42, 12.69], [-13.43, 0.39, 12.71], [-11.09, 4.58, 14.11], [-14.01, 4.55, 14.13], [-11.68, 2.89, 14.13], [-13.45, 2.91, 14.14], [-13.45, 0.42, 15.54], [-11.68, 0.41, 15.56], [-14.01, 2.06, 15.56], [-11.09, 2.09, 15.58], [-13.43, 2.88, 16.98], [-11.68, 2.91, 17.0], [-14.02, 4.56, 17.0], [-11.12, 4.55, 17.01], [-11.11, 2.06, 18.41], [-14.01, 2.06, 18.43], [-11.68, 0.42, 18.44], [-13.42, 0.38, 18.45], [-11.08, 4.57, 19.86], [-14.01, 4.51, 19.88], [-11.69, 2.88, 19.87], [-13.45, 2.87, 19.85], [-13.46, 0.37, 21.31], [-11.72, 0.41, 21.38], [-0.01, 2.01, 21.28], [-11.06, 2.09, 21.32], [-13.38, 2.82, 22.6], [-11.71, 2.95, 22.71], [-0.12, 4.27, 22.8], [-11.14, 4.57, 22.84], [-8.03, 4.04, 43.46], [-2.82, 3.56, 42.58], [-5.0, 4.68, 42.58], [-4.48, 2.28, 42.43], [-6.52, 3.4, 42.26], [-8.48, 2.27, 41.85], [-2.74, 4.88, 41.2], [-4.71, 0.86, 40.93], [-6.89, 4.66, 40.69], [-6.32, 2.16, 40.46], [-8.36, 1.15, 40.22], [-3.29, 1.97, 39.82], [-4.65, 4.45, 39.34], [-6.53, 3.64, 38.81], [-8.67, 4.68, 38.62], [-8.1, 2.25, 38.46], [-3.25, 3.31, 38.32], [-5.18, 2.54, 37.76], [-6.45, 0.06, 37.36], [-8.39, 0.81, 36.82], [-3.5, 4.73, 36.65], [-2.94, 2.2, 36.48], [-5.05, 1.16, 36.31], [-7.0, 1.9, 35.77], [-8.27, 4.39, 35.38], [-3.21, 3.64, 34.84], [-5.32, 4.69, 34.67], [-4.76, 2.25, 34.5], [-6.87, 3.29, 34.33], [-8.82, 2.54, 33.79], [-3.08, 0.06, 33.4], [-5.03, 0.81, 32.86], [-7.14, 4.73, 32.68], [-6.59, 2.2, 32.52], [-8.69, 1.16, 32.35], [-3.63, 1.9, 31.81], [-4.9, 4.39, 31.42], [-6.85, 3.64, 30.88], [-8.97, 4.69, 30.71], [-8.4, 2.25, 30.54], [-3.51, 3.29, 30.36], [-5.46, 2.54, 29.83], [-6.73, 0.06, 29.44], [-8.68, 0.82, 28.93], [-3.72, 4.7, 28.61], [-3.3, 2.18, 28.61], [-5.33, 1.15, 28.38], [-7.28, 1.91, 27.86], [-8.59, 4.32, 27.59], [-3.52, 3.56, 26.81], [-5.68, 4.65, 26.77], [-5.12, 2.17, 26.45], [-7.24, 3.35, 26.46], [-2.14, 2.3, 26.3], [-3.73, 4.85, 25.13], [-5.67, 0.69, 24.93], [-7.62, 0.07, 25.16], [-6.79, 2.4, 24.37], [-9.12, 1.35, 24.47], [-2.12, 2.21, 23.91], [-1.02, 4.04, 43.46], [-9.82, 3.56, 42.58], [-12.0, 4.68, 42.58], [-11.49, 2.28, 42.43], [-13.53, 3.4, 42.26], [-1.47, 2.27, 41.85], [-9.75, 4.88, 41.2], [-11.72, 0.86, 40.93], [-13.9, 4.66, 40.69], [-13.32, 2.16, 40.46], [-1.35, 1.15, 40.22], [-10.29, 1.97, 39.82], [-11.65, 4.45, 39.34], [-13.54, 3.64, 38.81], [-1.66, 4.68, 38.62], [-1.09, 2.25, 38.46], [-10.26, 3.31, 38.32], [-12.19, 2.54, 37.76], [-13.46, 0.06, 37.36], [-1.39, 0.81, 36.82], [-10.5, 4.73, 36.65], [-9.95, 2.2, 36.48], [-12.06, 1.16, 36.31], [-14.01, 1.9, 35.77], [-1.26, 4.39, 35.38], [-10.22, 3.64, 34.84], [-12.33, 4.69, 34.67], [-11.77, 2.25, 34.5], [-13.88, 3.29, 34.33], [-1.81, 2.54, 33.79], [-10.09, 0.06, 33.4], [-12.04, 0.81, 32.86], [-0.13, 4.73, 32.68], [-13.6, 2.2, 32.52], [-1.69, 1.16, 32.35], [-10.64, 1.9, 31.81], [-11.91, 4.39, 31.42], [-13.86, 3.64, 30.88], [-1.96, 4.69, 30.71], [-1.39, 2.25, 30.54], [-10.52, 3.29, 30.36], [-12.47, 2.54, 29.83], [-13.74, 0.06, 29.44], [-1.66, 0.84, 28.82], [-10.79, 4.75, 28.77], [-10.22, 2.21, 28.57], [-12.33, 1.16, 28.41], [-0.23, 2.06, 28.05], [-1.59, 4.69, 26.98], [-10.57, 3.67, 26.99], [-12.56, 4.63, 26.8], [-12.0, 2.19, 26.63], [-0.13, 3.18, 26.4], [-9.11, 2.6, 25.89], [-10.35, 0.11, 25.53], [-12.28, 0.65, 24.92], [-13.9, 4.37, 24.54], [-13.97, 1.69, 25.16], [-1.72, 0.6, 24.77], [-11.11, 2.13, 24.05]], "largest_force_eV_per_A": 0.025}, "notes_on_the_results": {"warnings": ["HfO₂'s bare levels, and so the dipole, are those of its partly filled plane, and may be far from a real surface's. So may the line-up, where the crystals hardly bond.", "The joined cell has rearranged, moving an atom of O in HfO₂ by 1.8 Å, and another search could end elsewhere.", "The crystals have begun to react or mix, and the values include that. These atoms have lost at least half of their shortest bonds to their own crystal, and are bonded to the other: 1 O of HfO₂ (from Hf to Si)."]}, "run_times": ["structure search with the learned potential PET-MAD and D3 (264 atoms): 1,086 s on 16 vCPUs (AMD EPYC).", "r²SCAN+rVV10 potentials and edges of a bulk crystal in our DFT code, 2 runs (12 to 16 atoms): 6 to 13 s each on 16 vCPUs (AMD EPYC).", "HSE06 band edges of a bulk crystal in our DFT code, 2 runs (12 to 16 atoms): 7 to 9 s each on 16 vCPUs (AMD EPYC).", "r²SCAN+rVV10 relaxation of a slab in our DFT code, 5 runs (120 to 264 atoms): 75 to 1,382 s each on 16 vCPUs (AMD EPYC, Intel Xeon).", "r²SCAN+rVV10 single point of a slab in our DFT code, 5 runs (120 to 264 atoms): 33 to 405 s each on 16 vCPUs (AMD EPYC, Intel Xeon)."]}